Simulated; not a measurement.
{"formula": "CaLaCu2", "space_group": "P6_3/mmc", "property": "plasma frequency and Fermi velocity", "method": {"name": "r²SCAN", "program": "The DFT code and BoltzTraP2 26.3.1", "known_error": "In our tests on 28 metals, its plasma frequencies missed the measured ones by 13% in the median and were mostly too high, most of all in the magnets Fe and FeSn, at 1.7 and 2.6 times the measured."}, "notes": ["BoltzTraP2 interpolated the bands from 222 irreducible k-points. The sums over the Fermi surface are at 300 K, without spin–orbit coupling. The plasma frequency is Drude's, unscreened. All electrons are taken to have one mean free path λ, which isn't calculated. Correlations that make electrons heavier are left out."], "caution": "The crystal's structure or ground state is in some doubt; see the notes after the results.", "structure": {"cell": {"a": 5.046, "c": 8.516}, "sites": [["Ca", "2a", 0, 0, 0], ["La", "2c", "1/3", "2/3", 0.25], ["Cu", "4f", "1/3", "2/3", 0.6058]], "relaxed_in": "r²SCAN", "starting_structure": "a guess, made by putting other elements into another crystal's structure, and relaxing or resizing it with learned potentials"}, "values": {"plasma_frequency_eV": 3.56, "rms_fermi_velocity_1e5_m_per_s": 3.65, "resistivity_times_mean_free_path_1e-16_ohm_m2": 15.3, "lowest_plasma_frequency_eV": 3.38, "highest_plasma_frequency_eV": 3.9, "resistivity_times_mean_free_path_along_best_axis_1e-16_ohm_m2": 14.2, "resistivity_times_mean_free_path_along_worst_axis_1e-16_ohm_m2": 15.9}, "ground_state": {"method": "r²SCAN", "program": "dft", "energy_above_hull_meV_per_atom": 55, "magnetic_order": "none"}, "notes_on_the_results": {"notes": ["The plasma frequency is 3.38 eV in the ab plane and 3.90 along c, with a root mean square of 3.56. On their own k-mesh, these sums have 0.85 states per eV and atom at the Fermi level.", "The resistivity times λ is 15.9 × 10⁻¹⁶ Ω m² in the ab plane and 14.2 along c, with a harmonic mean of 15.3.", "The remaining notes are on the crystal's structure and ground state.", "Another structure of this formula, one built by analogy with a form of LaEuCu₂, in space group P2_1/m, lies 51 meV per atom below the crystal."]}, "run_times": {"this_property": ["r²SCAN single point with band energies, 2 runs (8 atoms, 320 k-points): 24 s (bands at 48 k-points) and 40 s (bands at 105 k-points) on 4 vCPUs (Intel Xeon).", "r²SCAN single point with band energies, 3 runs (8 atoms, 320 k-points): from 10 s (bands at 222 k-points) to 18 s (bands at 320 k-points) on 16 vCPUs, summing to 38 s.", "BoltzTraP2, band interpolation and Boltzmann transport, 3 runs (8 atoms): from 2 s (6 bands, 48 irreducible k-points) to 3 s (5 bands, 222 irreducible k-points) on 4 vCPUs (AMD EPYC), summing to 7 s.", "Together these used 15 vCPU-minutes."]}}